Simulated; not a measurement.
{"property": "local vibrational modes of a defect", "host": "rock-salt MgO", "formula": "MgO", "defect": "Li on a site of Mg paired with an interstitial H", "symbol": "Li_Mg–H_i", "charge": "0", "space_group_of_the_host": "Fm-3m", "series": ["Local modes of an interstitial H paired with another defect, in rock-salt MgO", "Local modes of Li_Mg–H_i in rock-salt MgO, by charge", "Local modes of Li_Mg–H_i(0) across hosts"], "method": "Every value is calculated by DFT, and not measured, in the plane-wave PAW program VASP 6.6.1, and is in the meta-GGA r²SCAN unless it's under another method's name. The cell has 78 sites, on the lattice of r²SCAN in our DFT code, with one mean-value k-point, a cutoff of 500 eV and the PAW files H_GW, Li_sv_GW, Mg and O_GW_new. Each run began with a rough one in PBEsol. The form and spin that it starts from were the lowest at this charge in HSE06, in a search of many sites, shapes and spins in our DFT code, on an earlier build, in which this charge is stable for some Fermi levels. That leaves out states whose carrier spreads into the host's bands. Such a search misses a lower form in about 4% of cases. r²SCAN relaxed that start, and moved each light atom (H#2 and Li#1) by ±0.02 Å along three axes. The other force constants began as the perfect supercell's in r²SCAN, with guessed springs for new bonds. Those that a local mode needs were then calculated, by further moves along it, until at least 95% of it lay along calculated moves. That analysis is by our own code. To compare methods, the screened hybrid HSE06 and the GGAs PBEsol and RPBE were each set to relax the defect in that cell, and to move it there along the highest of those modes, up to three (only the highest of a degenerate set), allowing for a small change in their shape. All keep that one lattice. Each method's own would change its values. A stretch's anharmonic levels solve Schrödinger's equation on r²SCAN's curve along that mode alone. That leaves out its coupling to bends, rotation and the neighbours' own motion, which matters most for H between two atoms or in a strong hydrogen bond. There is no dispersion term, spin–orbit coupling, temperature or zero-point expansion of the lattice.", "lab_check": "For modes of H, r²SCAN passed a check against 43 measured lines, mostly stretches, in Si, Ge, III–V and II–VI compounds and oxides. Taking the anharmonic fundamental where one is given, it was 3.3% off on average and 12% at worst, and its changes between defects in one host were 15% off, with the right sign in all 61 that were over 3%. Ten of those stretches have only a harmonic value, which was 5% too high on average. With the same anharmonic shifts, HSE06 was about 4% off (mostly too high), PBEsol 6% (mostly too low) and RPBE 3%. For modes of heavier atoms, r²SCAN passed a check against 45 measured lines in semiconductors, with none in an oxide. It found no mode for one. Its harmonic values of the rest were 2.0% off on average and 9% at worst, and its changes between defects in one host were 8% off, with the right sign in 269 of the 270 that were over 3%. HSE06 was about 2% off, and PBEsol and RPBE 3 to 4% too low. Over both H and heavier atoms, 45 isotope shifts were 4.6% off. Most of the measured lines were read in abstracts, reviews and tables, and no mode in a gap of the host's bands was among them.", "known_error": "In 95 defects in oxides, nitrides and other crystals with wide gaps, a cell of about twice this size changed local modes by 0.5% on average and 2.6% at most, but for one that relaxed otherwise. A 2×2×2 k-mesh changed those of about 120 defects by 0.2% on average and 3% at most. Harder PAW files at 950 eV changed 115 defects' modes by 0.5% on average and 7% at most. Moving every atom changed three defects' by at most 0.2%. A mode near a band's edge can count as local in one cell and not in another, and one can be missed if it's weakly localised, above all in a gap, or if it lies mostly on a displaced neighbour. Under 1,000 cm⁻¹ HSE06's values, which come from its forces, are now and then rough. ", "definitions": "A local mode here lies outside the perfect crystal's phonon bands (over 1% above their top, or in a gap and 2.5% clear of them), and has at least 30% of its kinetic energy on the light atoms and their neighbours. The defect's other atoms may have modes of their own, which are given apart, and only where they were calculated and lie over 2% above the bands. The point group is that of the atoms within about 3 Å of the defect, to 0.05 Å. Modes that it makes degenerate are given as one, at their mean, since the cell's shape and its k-points can split them, and can lower the point group too. Wavenumbers are harmonic unless they're called anharmonic, and are for each element's commonest isotope. Whether a mode shows in infrared absorption or Raman scattering isn't calculated. A light atom's force constants and own wavenumbers are with every other atom held, along its three principal axes, and aren't lines of a spectrum. Its quartiles are those of the wavenumbers among which its kinetic energy along that axis is shared once all atoms move. Inside the host's bands these are rough, since they rest mostly on the perfect crystal's force constants, and are no sharp lines. A small v is a vacancy.", "structure_in_r²SCAN": {"shape": "One Li lies 0.39 Å from a 6-fold site of Mg, with 1 H at 1.74 Å and 5 O at 1.85 to 2.30 Å. One H lies between the sites, with 1 O at 0.97 Å. Those two atoms are 1.74 Å apart.", "point_group": "Cs", "atoms_Å": {"Li#1": "0.000 0.000 0.000", "H#2": "-0.632 -1.616 0.014", "O#3": "-0.176 -2.476 0.003", "O#4": "-0.154 1.839 0.002", "Mg#5": "-2.417 -2.500 0.002", "O#6": "1.976 -0.338 0.002", "O#7": "-2.261 -0.413 0.003", "O#8": "-0.157 -0.357 -2.131", "O#9": "-0.158 -0.358 2.136"}, "largest_force_left_eV/Å": 0.005}, "electrons_in_r²SCAN": {"net_spin_μB": 0, "least_gap_within_one_spin_at_the_k_point_eV": 6.4, "energies_of_other_net_spins_above_it_unrelaxed_eV": {"2 μB": 6.37}}, "top_of_the_host's_phonon_bands_in_r²SCAN": "703 cm⁻¹, from the force constants of a perfect cell of 160 sites. Those lack the long-range field of the longest longitudinal optical waves, which may lie higher, or in a gap. Without that field a gap among the optical bands can also close, and a mode in it then isn't listed.", "local_modes": [{"r²SCAN_wavenumber_cm⁻¹": 3504, "degeneracy": 1, "lies": "399% above the host's phonon bands", "motion": "It mainly stretches O#3–H#2.", "shares_of_its_kinetic_energy": {"H#2": 0.94, "O#3": 0.06}, "moves_for_a_longest_of_1": {"H#2": "-0.40 0.92 0.01", "O#3": "0.03 -0.06 0.00"}, "changes_of_bonds_with_those_moves": {"H#2–O#3": 1.06, "Li#1–H#2": -0.71}, "direction_of_H#2's_move": "21° from a ⟨110⟩ direction", "isotopes_in_r²SCAN": [{"change": "D in place of H at H#2", "wavenumber_cm⁻¹": 2553, "shift_cm⁻¹": -951.0, "ratio_of_H's_to_D's": 1.373}, {"change": "¹⁸O in place of ¹⁶O at O#3", "wavenumber_cm⁻¹": 3492, "shift_cm⁻¹": -11.7}], "anharmonic_in_r²SCAN": {"fundamental_cm⁻¹": "not given, as the stretch pulls on the neighbours too hard for one coordinate to describe it, which makes its harmonic value rough too", "change_in_O#3–H#2_in_Å_and_energy_in_eV": ["-0.256 2.922", "-0.128 0.492", "0.000 0.000", "0.128 0.258", "0.256 0.768", "0.383 1.302", "0.511 1.770"]}, "by_method_cm⁻¹": {"r²SCAN": 3504, "HSE06": 3604, "PBEsol": 3217, "RPBE": 3360}, "methods'_range_as_%_of_their_mean": 11.3}, {"r²SCAN_wavenumber_cm⁻¹": 1220, "degeneracy": 1, "lies": "74% above the host's phonon bands", "motion": "H#2 moves across its bond to O#3: a bend, or wag.", "shares_of_its_kinetic_energy": {"H#2": 0.91, "Li#1": 0.05}, "moves_for_a_longest_of_1": {"Li#1": "-0.01 -0.09 0.00", "H#2": "0.91 0.42 -0.01"}, "changes_of_bonds_with_those_moves": {"Li#1–H#2": -0.81, "H#2–Mg#5": 1.03}, "direction_of_H#2's_move": "20° from a ⟨110⟩ direction", "isotopes_in_r²SCAN": [{"change": "D in place of H at H#2", "wavenumber_cm⁻¹": 909, "shift_cm⁻¹": -311.1, "ratio_of_H's_to_D's": 1.342}, {"change": "⁶Li in place of ⁷Li at Li#1", "wavenumber_cm⁻¹": 1225, "shift_cm⁻¹": 5.3}], "by_method_cm⁻¹": {"r²SCAN": 1220, "HSE06": 1226, "PBEsol": 1304, "RPBE": 1265}, "methods'_range_as_%_of_their_mean": 6.7}], "light_atoms_in_r²SCAN": [{"atom": "H#2", "neighbours_Å": {"O#3": 0.974, "Li#1": 1.736, "Mg#5": 1.991}, "nearest_N_O_or_F_that_it_faces": "O#7, at 2.02 Å from it and 2.93 Å from O#3, with an angle of 154° at the H", "principal_axes": [{"axis": "-0.40 0.92 0.01", "force_constant_eV/Å²": 42.8, "own_wavenumber_cm⁻¹": 3398, "quartiles_cm⁻¹": [3500, 3500, 3500]}, {"axis": "0.92 0.40 -0.02", "force_constant_eV/Å²": 5.07, "own_wavenumber_cm⁻¹": 1170, "quartiles_cm⁻¹": [1220, 1220, 1220]}, {"axis": "0.02 0.00 1.00", "force_constant_eV/Å²": 1.04, "own_wavenumber_cm⁻¹": 531, "quartiles_cm⁻¹": [330, 580, 700]}], "harmonic_zero_point_energy_saved_by_D_meV": 89}, {"atom": "Li#1", "neighbours_Å": {"H#2": 1.736, "O#4": 1.846, "O#6": 2.005, "O#8": 2.166, "O#9": 2.171, "O#7": 2.299}, "principal_axes": [{"axis": "-0.13 -0.99 0.00", "force_constant_eV/Å²": 9.83, "own_wavenumber_cm⁻¹": 617, "quartiles_cm⁻¹": [480, 600, 690]}, {"axis": "-0.99 0.13 -0.01", "force_constant_eV/Å²": 3.77, "own_wavenumber_cm⁻¹": 382, "quartiles_cm⁻¹": [280, 360, 450]}, {"axis": "-0.01 0.00 1.00", "force_constant_eV/Å²": 2.53, "own_wavenumber_cm⁻¹": 313, "quartiles_cm⁻¹": [110, 260, 310]}]}], "bonds_by_method_Å": {"H#2–O#3": {"r²SCAN": 0.974, "HSE06": 0.969, "PBEsol": 0.996, "RPBE": 0.983}, "H#2···O#7": {"r²SCAN": 2.025, "HSE06": 2.024, "PBEsol": 1.94, "RPBE": 1.976}, "Li#1–H#2": {"r²SCAN": 1.736, "HSE06": 1.74, "PBEsol": 1.732, "RPBE": 1.721}}, "host_crystal": {"primitive_cell_Å": ["2.1019 -2.1019 0.0000", "-2.1019 0.0000 -2.1019", "2.1019 2.1019 0.0000"], "supercell_matrices": {"78 sites": [[-1, 3, 1], [1, 3, 4], [4, 3, 2]]}}, "run_times": ["r²SCAN relaxation, force constants and local modes, in VASP, in the small cell (79 atoms): 1,897 s on 16 vCPUs (AMD EPYC).", "HSE06 relaxation and displacements, in VASP, in the small cell (79 atoms): 770 s on 32 vCPUs (Intel Xeon).", "PBEsol relaxation and displacements, in VASP, in the small cell (79 atoms): 145 s on 16 vCPUs (AMD EPYC).", "RPBE relaxation and displacements, in VASP, in the small cell (79 atoms): 211 s on 16 vCPUs (AMD EPYC).", "r²SCAN single point at another spin, in VASP, in the small cell (79 atoms): 104 s on 16 vCPUs (Intel Xeon)."]}